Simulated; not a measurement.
{"title": "Ordered monolayers of R–PO(OH)₂ (R = 12,12,12-trifluorododecyl) on bare rutile SnO₂(110)", "method": "Plane-wave PAW DFT in VASP 6.6.1, at 0 K with no vibrations. rev-vdW-DF2 relaxed the structures, and r²SCAN+rVV10, optB88-vdW and BEEF-vdW are single points on those. The three vdW-DFs use VASP's recommended PAW datasets at 500 eV, and r²SCAN+rVV10 harder ones at 600 eV. The single points have real-space projectors, a dipole correction and on a metal a finer mesh of k-points than the relaxations. Smearing is Gaussian, of 0.15 eV on a metal and otherwise 0.03, and energies are extrapolated to none. At each density, rigid molecules with extended chains were packed from random starts, the learned potential PET-MAD-S with D3 relaxed and varied the best of those, and DFT relaxed the lowest few. The free molecule is the lowest of up to four conformers, with its chain extended. A second search on the potential began from the lowest arrangements of the heads and their protons that it had found with ethyl tails.", "known_errors": "This kind of calculation missed our marks against measured monolayers, each of which was compared at its measured density, or else at the one with the lowest energy per molecule. For 33 layers the change of work function was off by 0.5 to 0.6 eV (69 to 87%, by the functional), mostly too negative, which is about as poor as guessing one value. Only 8 of those were measured from a clean face, and there rev-vdW-DF2 was off by 0.4 eV (56%). The tilts of 22 were off by 23° (109%), mostly too large. The thicknesses of 13 were off by 18%, and the densities of 18 by 19%, both mostly too small. The energies are unchecked. A second, harder search of 55 random layers found a packing over 0.1 eV lower for 3 of them, by up to 0.3 eV (16%). It moved their changes of work function, which depend strongly on the packing, by about 0.14 eV (12%) on average, and by up to 1.6 eV. Finer k-points moved 16 layers' energies by at most 0.02 eV (0.3% on average). The layer is a perfect crystal with at most three molecules in its cell, on a flat face. So small a cell can space the heads unevenly, which overstates a layer's crowding. A real layer has disordered chains, domains and pinholes, and may rebuild the face, as thiolates do on Cu, Ag and Au by binding adatoms. The search started from the stated form of the head, with acidic protons free to move, so another form may be lower. No barrier to forming the layer, or to its falling apart, was calculated. The energies leave out the entropy that a gas loses on binding, and any solvent, so they don't by themselves say which density forms. ", "face": {"name": "bare rutile SnO₂(110)", "made": "The slab was cut from the bulk crystal, with 4 trilayers, of which the lowest 2 are held. Its back is bare and relaxed. It keeps the lattice constants of r²SCAN+rVV10, and was relaxed again in each layer's own cell.", "caveat": "Binding on this face changes with the number of layers. On the bare slab, split water is bound about 0.1 eV (6%) more weakly than with five or six."}, "molecule": {"formula": "C₁₂H₂₄F₃O₃P", "smiles": "OP(=O)(O)CCCCCCCCCCCC(F)(F)F", "R": "12,12,12-trifluorododecyl"}, "equation": "R–PO(OH)₂ → RPO₃H* + H*", "notation": "* marks what is on the face, and a negative energy is downhill from the clean face and the gas. The H* is on one of the face's anions. A tilt is from the face's normal, and the thickness runs from the clean face's highest atom to each molecule's highest, both other than H, and is averaged over the cell's molecules. The change of work function is that of the vacuum level over the face, against that under the slab. It leaves out band bending.", "layers": [{"molecules_per_nm²": 4.66, "area_per_molecule_Å²": 21.5, "molecules_in_the_cell": 2, "k_points": "3×3", "energy_of_the_equation_per_molecule_eV": {"rev-vdW-DF2": -3.44, "r²SCAN+rVV10": -3.83, "optB88-vdW": -4.03, "BEEF-vdW": -2.7}, "energy_per_area_in_rev-vdW-DF2_eV_per_nm²": -16.0, "change_of_work_function_eV": {"rev-vdW-DF2": -0.25, "r²SCAN+rVV10": -0.27, "optB88-vdW": -0.24, "BEEF-vdW": -0.16}, "tilt_of_each_tail_degrees": [36, 36], "thickness_Å": 16.0, "gauche_bonds_within_the_cell's_tails": 0, "each_molecule's_bonds_to_the_face_Å": ["O–Sn 2.11, O–Sn 2.14", "none"], "packings_relaxed_with_the_potential": 476, "DFT's_other_packings_above_it_eV_per_molecule": [0.04, 0.07], "notes_on_the_results": {"doubts": ["Not every molecule has a bond to the face, going by distances."]}}, {"molecules_per_nm²": 3.11, "area_per_molecule_Å²": 32.2, "molecules_in_the_cell": 2, "k_points": "2×3", "energy_of_the_equation_per_molecule_eV": {"rev-vdW-DF2": -4.2, "r²SCAN+rVV10": -4.68, "optB88-vdW": -4.77, "BEEF-vdW": -3.55}, "energy_per_area_in_rev-vdW-DF2_eV_per_nm²": -13.1, "change_of_work_function_eV": {"rev-vdW-DF2": -0.76, "r²SCAN+rVV10": -0.79, "optB88-vdW": -0.76, "BEEF-vdW": -0.69}, "tilt_of_each_tail_degrees": [52, 59], "thickness_Å": 11.6, "gauche_bonds_within_the_cell's_tails": 0, "each_molecule's_bonds_to_the_face_Å": ["O–Sn 2.10, O–Sn 2.12", "O–Sn 2.07"], "packings_relaxed_with_the_potential": 479, "DFT's_other_packings_above_it_eV_per_molecule": [0.05, 0.05], "doubts": ["Some of these results are doubtful; see the notes after them."], "notes_on_the_results": {"doubts": ["A proton has passed between the cell's heads, which hold 0 and 2 acidic H, so the equation gives only their average form."]}}, {"molecules_per_nm²": 2.33, "area_per_molecule_Å²": 42.9, "molecules_in_the_cell": 1, "k_points": "3×3", "energy_of_the_equation_per_molecule_eV": {"rev-vdW-DF2": -4.6, "r²SCAN+rVV10": -5.19, "optB88-vdW": -5.13, "BEEF-vdW": -3.94}, "energy_per_area_in_rev-vdW-DF2_eV_per_nm²": -10.7, "change_of_work_function_eV": {"rev-vdW-DF2": -0.9, "r²SCAN+rVV10": -0.92, "optB88-vdW": -0.89, "BEEF-vdW": -0.81}, "tilt_of_each_tail_degrees": [64], "thickness_Å": 9.4, "gauche_bonds_within_the_cell's_tails": 0, "each_molecule's_bonds_to_the_face_Å": ["O–Sn 2.06, O–Sn 2.07"], "packings_relaxed_with_the_potential": 240, "DFT's_other_packings_above_it_eV_per_molecule": [0.07, 0.07, 0.14], "notes_on_the_results": {"doubts": ["Protons moved as it relaxed. In each cell the molecules have given 2 to the face, where by the equation they give 1. The values are of the relaxed structure."]}}], "between_the_densities": {"molecules_per_nm²_with_the_lowest_energy_per_molecule": {"rev-vdW-DF2": 2.33, "r²SCAN+rVV10": 2.33, "optB88-vdW": 2.33, "BEEF-vdW": 2.33}, "one_density_is_within_0.05_eV_of_the_lowest_in_every_method": true, "energy_of_each_added_molecule_eV": {"from 2.33 to 3.11 per nm²": {"rev-vdW-DF2": -3.0, "r²SCAN+rVV10": -3.1, "optB88-vdW": -3.7, "BEEF-vdW": -2.4}, "from 3.11 to 4.66 per nm²": {"rev-vdW-DF2": -1.9, "r²SCAN+rVV10": -2.1, "optB88-vdW": -2.6, "BEEF-vdW": -1.0}}, "note": "An added molecule's energy is a small difference between two layers, which magnifies their errors several times."}, "structure_of_one_layer": {"molecules_per_nm²": 3.11, "cell_Å": [[-9.087, 1.833, 0.0], [1.224, -7.332, 0.0], [0.0, 0.0, 48.0]], "atoms_Å": ["O -4.55 0.92 1.00 held", "Sn -2.62 -1.83 2.57 held", "Sn -2.01 -5.50 2.16 held", "O -2.03 0.10 2.29 held", "O -3.22 -3.77 2.29 held", "O -4.55 0.92 3.62 held", "O -2.62 -1.83 4.56 held", "Sn -4.55 0.92 5.63 held", "Sn -3.93 -2.75 5.90 held", "O -2.76 -4.42 5.74 held", "O -1.26 -6.58 5.75 held", "O -2.62 -1.83 7.17 held", "O -4.54 0.91 7.77", "Sn -2.61 -1.83 9.24", "Sn -2.00 -5.50 9.11", "O -2.05 0.15 9.19", "O -3.19 -3.82 9.20", "O -4.56 0.92 10.44", "O 0.06 -0.06 11.30", "Sn -4.51 0.91 12.52", "Sn -3.92 -2.75 12.55", "O -2.75 -4.43 12.48", "O -1.24 -6.61 12.45", "O -2.68 -1.81 13.95", "O -0.70 -4.58 1.00 held", "Sn -0.00 -0.00 2.57 held", "Sn 0.61 -3.67 2.16 held", "O -7.27 -3.56 2.29 held", "O -0.60 -1.94 2.29 held", "O -0.70 -4.58 3.62 held", "O -0.00 0.00 4.56 held", "Sn -0.70 -4.58 5.63 held", "Sn -1.31 -0.92 5.90 held", "O -0.14 -2.59 5.74 held", "O -7.72 -2.91 5.75 held", "O -0.00 -0.00 7.17 held", "O -0.70 -4.58 7.78", "Sn 0.00 -0.00 9.25", "Sn 0.61 -3.67 9.11", "O -7.30 -3.52 9.19", "O -0.56 -1.99 9.17", "O -0.69 -4.58 10.46", "O -5.27 -3.70 11.32", "Sn -0.68 -4.63 12.55", "Sn -1.27 -0.93 12.65", "O -0.13 -2.64 12.64", "O -7.71 -2.93 12.56", "O -0.01 -0.01 13.97", "O -7.17 -0.92 1.00 held", "Sn -5.24 -3.67 2.57 held", "Sn -5.86 -0.00 2.16 held", "O -4.65 -1.73 2.29 held", "O -5.84 -5.60 2.29 held", "O -7.17 -0.92 3.62 held", "O -5.24 -3.67 4.56 held", "Sn -7.17 -0.92 5.63 held", "Sn -6.56 -4.58 5.90 held", "O -6.61 1.08 5.74 held", "O -5.10 -1.08 5.75 held", "O -5.24 -3.67 7.17 held", "O -7.16 -0.93 7.78", "Sn -5.24 -3.68 9.25", "Sn -5.85 -0.01 9.09", "O -4.67 -1.69 9.22", "O -5.80 -5.65 9.17", "O -7.17 -0.90 10.46", "O -2.58 -1.83 11.30", "Sn -7.15 -0.94 12.54", "Sn -6.56 -4.62 12.69", "O -6.57 1.05 12.69", "O -5.09 -1.07 12.54", "O -5.21 -3.61 13.96", "O -0.90 -4.80 14.63", "P -2.25 -5.10 15.36", "O -3.12 -3.85 15.52", "O -3.07 -6.24 14.62", "C -1.88 -5.80 16.98", "C -1.37 -7.24 17.00", "C -1.17 -7.73 18.44", "C -0.81 -9.22 18.54", "C -0.51 -9.65 19.98", "C -0.21 -11.14 20.13", "C 0.15 -11.53 21.57", "C 0.46 -13.02 21.74", "C 0.83 -13.39 23.18", "C 1.08 -14.89 23.35", "C 1.45 -15.24 24.79", "C 1.75 -16.71 24.98", "F 2.12 -17.00 26.27", "F 0.67 -17.50 24.69", "F 2.78 -17.14 24.18", "H -2.56 -2.46 14.71", "H -2.83 -5.72 17.55", "H -1.17 -5.11 17.47", "H -2.09 -7.90 16.49", "H -0.42 -7.31 16.45", "H -0.38 -7.13 18.93", "H -2.09 -7.55 19.02", "H 0.06 -9.42 17.89", "H -1.64 -9.83 18.12", "H -1.37 -9.39 20.62", "H 0.34 -9.06 20.36", "H -1.08 -11.74 19.79", "H 0.63 -11.42 19.46", "H -0.68 -11.25 22.24", "H 1.02 -10.93 21.90", "H 1.29 -13.31 21.06", "H -0.41 -13.61 21.42", "H 0.02 -13.07 23.86", "H 1.73 -12.82 23.49", "H 0.17 -15.45 23.05", "H 1.88 -15.22 22.67", "H 0.62 -14.99 25.48", "H 2.33 -14.69 25.13", "O -6.00 0.29 16.39", "P -7.33 -0.44 15.94", "O -8.52 0.54 15.97", "O -7.09 -1.13 14.60", "C -7.64 -1.70 17.17", "C -6.43 -2.62 17.43", "C -6.82 -3.78 18.35", "C -5.64 -4.67 18.74", "C -6.07 -5.85 19.61", "C -4.93 -6.80 19.98", "C -5.39 -7.94 20.89", "C -4.28 -8.92 21.28", "C -4.77 -10.01 22.23", "C -3.67 -10.97 22.70", "C -4.24 -12.04 23.62", "C -3.22 -12.99 24.18", "F -3.79 -13.97 24.95", "F -2.50 -13.63 23.19", "F -2.30 -12.36 24.97", "H -4.61 -3.93 14.72", "H -8.49 -2.28 16.78", "H -7.96 -1.20 18.10", "H -6.05 -3.01 16.47", "H -5.61 -2.03 17.88", "H -7.30 -3.38 19.27", "H -7.58 -4.40 17.84", "H -4.87 -4.07 19.27", "H -5.16 -5.05 17.82", "H -6.87 -6.41 19.08", "H -6.55 -5.46 20.54", "H -4.49 -7.21 19.06", "H -4.13 -6.24 20.49", "H -6.21 -8.51 20.39", "H -5.84 -7.53 21.81", "H -3.46 -8.36 21.75", "H -3.86 -9.38 20.37", "H -5.58 -10.58 21.74", "H -5.23 -9.52 23.12", "H -3.20 -11.45 21.82", "H -2.88 -10.40 23.22", "H -4.99 -12.66 23.10", "H -4.75 -11.57 24.49", "H -5.36 0.53 15.64", "H 0.34 -0.69 15.05"]}, "run_times": ["rev-vdW-DF2 relaxation of a molecule in VASP, with the learned potential PET-MAD-S choosing the steps, 4 runs (43 atoms): 434 to 1,027 s each on 32 vCPUs (AMD EPYC).", "single points of a molecule in VASP, in rev-vdW-DF2, optB88-vdW, BEEF-vdW (43 atoms): 532 s on 32 vCPUs (AMD EPYC).", "single points of a molecule in VASP, in r²SCAN+rVV10 (43 atoms): 418 s on 32 vCPUs (AMD EPYC).", "search over packings with the learned potential PET-MAD-S and D3, 20 runs (74 to 158 atoms): 812 to 2,311 s each on 32 vCPUs (AMD EPYC, Intel Xeon).", "rev-vdW-DF2 relaxation in VASP, with the learned potential PET-MAD-S choosing the steps, 13 runs (72 to 158 atoms): 750 to 3,537 s each on 32 vCPUs (AMD EPYC, Intel Xeon).", "rev-vdW-DF2 relaxation in VASP, with the learned potential PET-MAD-S choosing the steps, 4 runs (48 atoms): 678 to 1,397 s each on 16 vCPUs (AMD EPYC, Intel Xeon).", "single points in VASP, in rev-vdW-DF2, optB88-vdW, BEEF-vdW, 4 runs (72 to 158 atoms): 827 to 1,672 s each on 32 vCPUs (AMD EPYC, Intel Xeon).", "single points in VASP, in r²SCAN+rVV10, 6 runs (48 to 158 atoms): 900 to 4,408 s each on 32 vCPUs (AMD EPYC).", "single points in VASP, in rev-vdW-DF2, with spin, 3 runs (91 to 158 atoms): 934 to 2,393 s each on 32 vCPUs (AMD EPYC, Intel Xeon).", "single points in VASP, in rev-vdW-DF2, optB88-vdW, BEEF-vdW, 2 runs (48 atoms): 1,268 to 2,372 s each on 16 vCPUs (AMD EPYC, Intel Xeon).", "search over packings with the learned potential PET-MAD-S and D3, 10 runs (61 to 91 atoms): 212 to 499 s each on 16 vCPUs (AMD EPYC, Intel Xeon)."]}